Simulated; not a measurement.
{"property": "segregation of a dopant, solute or vacancy to a planar fault", "host": "Cu", "host_structure": "fcc", "fault": "top of the slip by 1/6[1 1 -2] on (1 1 1)", "guest": "In on a site of Cu", "series": ["Guests on sites of Cu at the top of the slip by 1/6[1 1 -2] on (1 1 1) in fcc Cu"], "definition": "A segregation energy is that of the cell with the guest at a site, less that with it at the reference, 11.4 Å from the fault's middle. A negative one means that the fault binds the guest. The crystal has slipped by 0.53 of the vector, where its energy is highest, so a negative one lowers the barrier to slip.", "method": "r²SCAN, with plane waves and PAW, in a fixed periodic cell of 132 sites, in which the faults lie 23 Å apart and the guest 8.8 Å from its images. The learned potential PET-MAD, which knows no charge, relaxed 15 starts, with the guest or its neighbours pushed off each site. r²SCAN relaxed every atom, from each ideal site, keeping each start's symmetry, with each atomic plane's centre held sideways. The plane waves faded out smoothly about a cutoff of 450 eV, with Gaussian smearing of 0.2 eV, and energies are taken to zero width. It was relaxed on 4×4×1 k-points, and its energy is on 7×7×2. The DFT code's search for lower electronic states ran on each final structure, on the coarser mesh, and included magnetic ones. PBEsol and RPBE repeated the main sites as single points on r²SCAN's structures, at 360 and 360 eV. The structures were scaled by 0.997 for PBEsol and 1.027 for RPBE, which brings the pure host to that functional's own volume. There is no spin–orbit coupling, and no vibration or temperature. Neighbours are listed out to 3.08 Å, or to 1.22 times the nearest one's distance if that is more.", "known_errors": "These segregation energies haven't been checked against measurements. Wider or longer cells, or denser k-meshes, moved the energies of ten substitutional solutes in nonmagnetic elemental metals by 0.005 eV (5%) on average, and at most by 0.02. Larger cells weren't tried in compounds. A search with three times the starts and no symmetry changed one of 13 cases drawn at random, none of them an interstitial, by over 0.01 eV. That was Ni in TiN, by 0.06, which can leave its site in several directions. A metal's expansion is an estimate, corrected by the finer mesh's stress and a guessed stiffness, and can differ by 0.05 Å from its relaxed structure's.", "segregation_energy_on_the_site_nearest_the_fault's_middle_eV": {"r2SCAN": -0.119, "PBEsol": -0.125, "RPBE": -0.102}, "agreement": "The methods agree on the sign. They span 0.023, or 20% of their mean size.", "sites": [{"height_ang": -1.06, "segregation_energy_eV": {"r2SCAN": -0.119, "PBEsol": -0.125, "RPBE": -0.102}, "r2SCAN": {"without_the_guest": {"neighbours_ang": "2 Cu at 2.471, 9 Cu at 2.529, 1 Cu at 3.018, 1 Cu at 3.081", "bader_charge_e": 0.0}, "neighbours_ang": "2 Cu at 2.571, 2 Cu at 2.589, 4 Cu at 2.617, 3 Cu at 2.644, 1 Cu at 2.993, 1 Cu at 3.060", "move_off_the_site_ang": 0.04, "bader_charge_e": 0.41, "segregation_on_the_coarser_mesh_eV": -0.122}}, {"height_ang": -3.13, "segregation_energy_eV": {"r2SCAN": -0.02, "PBEsol": -0.022, "RPBE": -0.015}, "r2SCAN": {"without_the_guest": {"neighbours_ang": "12 Cu at 2.529", "bader_charge_e": 0.0}, "neighbours_ang": "6 Cu at 2.602, 2 Cu at 2.624, 4 Cu at 2.630", "move_off_the_site_ang": 0.01, "bader_charge_e": 0.42, "segregation_on_the_coarser_mesh_eV": -0.03}}, {"height_ang": -5.19, "segregation_energy_eV": {"r2SCAN": 0.0}, "r2SCAN": {"without_the_guest": {"neighbours_ang": "12 Cu at 2.528", "bader_charge_e": 0.0}, "neighbours_ang": "6 Cu at 2.602, 6 Cu at 2.624", "move_off_the_site_ang": 0.0, "bader_charge_e": 0.42, "segregation_on_the_coarser_mesh_eV": -0.009}}, {"height_ang": -9.32, "segregation_energy_eV": {"r2SCAN": 0.0}, "r2SCAN": {"without_the_guest": {"neighbours_ang": "12 Cu at 2.528", "bader_charge_e": 0.0}, "neighbours_ang": "6 Cu at 2.602, 6 Cu at 2.624", "move_off_the_site_ang": 0.0, "bader_charge_e": 0.42, "segregation_on_the_coarser_mesh_eV": -0.002}}, {"height_ang": -11.39, "role": "the reference", "stands_at_eV": 0.0, "r2SCAN": {"without_the_guest": {"neighbours_ang": "12 Cu at 2.528", "bader_charge_e": 0.0}, "neighbours_ang": "6 Cu at 2.602, 6 Cu at 2.624", "move_off_the_site_ang": 0.0, "bader_charge_e": 0.42}}], "change_in_the_fault's_energy_for_each_percent_of_those_sites_mJ_per_m2": {"about": "It's an estimate for dilute guests spread at random, with no segregation. One part sums the energies on the 6 atomic planes of Cu nearest the fault, and is uncertain by about 0.9, from the reference alone. The other is from the fault's own stress, as each per cent changes the lattice by +0.284%, taken as alike along all axes.", "r2SCAN": -5.7, "its_parts": {"from_the_sites": -8.1, "from_the_lattice": 2.3}}, "relaxation_volume_at_the_reference_from_the_cell's_pressure_r2SCAN_ang3": 9.8, "clean_fault_r2SCAN": {"energy_mJ_per_m2": 187, "expansion_along_the_normal_ang": 0.06, "volume_for_each_site_ang3": 11.46}, "perfect_crystal_r2SCAN": {"space_group": "Fm-3m (225)", "unstrained_cell_to_which_the_indices_refer": {"a_ang": 3.576, "b_ang": 3.576, "c_ang": 3.576, "alpha": 90.0, "beta": 90.0, "gamma": 90.0}, "bulk_modulus_at_fixed_shape_and_sites_GPa": 162}, "structures_r2SCAN": {"about": "The atoms are those nearest the guest, in Å from it, with z along the fault's normal.", "cell_ang": [[7.585, -4.379, 0.0], [0.0, 8.759, 0.0], [-0.594, -0.343, 22.775]], "at_a_height_of_-1.06_ang": ["In 0.000 0.000 0.000", "Cu -0.619 1.165 2.207", "Cu 0.700 -1.118 2.207", "Cu 1.302 -2.238 -0.022", "Cu -1.287 2.247 -0.022", "Cu -1.318 -2.259 -0.051", "Cu -2.615 -0.012 -0.051", "Cu 1.316 2.262 -0.051", "Cu 2.617 0.008 -0.051", "Cu 0.003 1.502 -2.175", "Cu 1.302 -0.748 -2.175", "Cu -1.299 -0.750 -2.178", "Cu -1.853 -1.070 2.093", "Cu 1.932 1.116 2.094", "Cu 0.004 -2.909 -2.115", "Cu -2.517 1.458 -2.115", "Cu 2.523 1.457 -2.128", "Cu -0.588 -3.266 2.095", "Cu -3.122 1.124 2.095", "Cu 3.203 -1.073 2.098", "Cu 0.672 3.311 2.098", "Cu -0.596 -0.344 4.198", "Cu -1.867 3.325 2.111", "Cu 1.946 -3.280 2.111", "Cu 0.005 -4.376 -0.040", "Cu -3.787 2.192 -0.040", "Cu 3.791 2.189 -0.055", "Cu -1.257 3.665 -2.119", "Cu 2.546 -2.921 -2.119", "Cu 3.811 -0.740 -2.127"], "at_the_reference": ["In 0.000 0.000 0.000", "Cu 1.301 2.254 0.000", "Cu 2.602 0.000 0.000", "Cu -1.301 -2.254 0.000", "Cu -2.602 0.000 0.000", "Cu 1.301 -2.254 0.000", "Cu -1.301 2.254 0.000", "Cu -1.305 -0.753 -2.149", "Cu -1.305 0.754 2.149", "Cu 0.000 1.507 -2.149", "Cu 0.000 -1.507 2.149", "Cu 1.305 -0.754 -2.149", "Cu 1.305 0.753 2.149", "Cu -2.521 -1.455 2.080", "Cu 2.521 1.455 -2.080", "Cu 2.521 -1.456 2.080", "Cu 0.000 -2.911 -2.080", "Cu 0.000 2.911 2.080", "Cu -2.521 1.456 -2.080", "Cu 3.793 2.190 0.000", "Cu 0.000 4.379 0.000", "Cu 3.793 -2.190 0.000", "Cu 3.808 -0.741 -2.083", "Cu -2.546 2.927 2.083", "Cu -1.262 3.668 -2.083", "Cu -1.262 -3.668 2.083", "Cu 1.262 3.668 -2.083", "Cu 1.262 -3.668 2.083", "Cu 2.546 -2.927 -2.083", "Cu -3.808 0.741 2.083"]}, "run_times": ["r²SCAN relaxation of the perfect crystal, in the DFT code (1 atoms): 12 s on 8 vCPUs (AMD EPYC).", "r²SCAN single points of the perfect crystal, in the DFT code (11 atoms): 170 s on 8 vCPUs (AMD EPYC).", "r²SCAN relaxations and single points along a slip, in the DFT code, 2 runs (11 atoms): 108 to 1,056 s each on 16 vCPUs (AMD EPYC).", "a search of a guest's sites and forms on the learned potential PET-MAD (132 atoms): 44 s on 16 vCPUs (Intel Xeon).", "r²SCAN runs of the wide cell without a guest, in the DFT code, 2 runs (132 atoms): 92 to 477 s each on 16 vCPUs (AMD EPYC).", "r²SCAN relaxation and single point of a guest at one site, in the DFT code, 5 runs (132 atoms): 778 to 1,217 s each on 16 vCPUs (AMD EPYC).", "PBEsol search for the perfect crystal's volume, in the DFT code (1 atoms): 4 s on 8 vCPUs (AMD EPYC).", "PBEsol single points on r²SCAN's structures, in the DFT code, 3 runs (132 atoms): 292 to 427 s each on 16 vCPUs (AMD EPYC).", "RPBE search for the perfect crystal's volume, in the DFT code (1 atoms): 6 s on 8 vCPUs (AMD EPYC).", "RPBE single points on r²SCAN's structures, in the DFT code, 3 runs (132 atoms): 270 to 916 s each on 16 vCPUs (AMD EPYC)."]}